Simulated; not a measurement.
{"reaction": "AlH(CH3)2 + SiCl(CH3)3 → AlH(CH3)Cl + Si(CH3)4", "what": "Exchange of ligands in the gas: CH3 on Al changes places with Cl on the Si of SiCl(CH3)3.", "about": "One reaction of two uncharged molecules in the gas. The first is a precursor for atomic layer or chemical vapour deposition, a fragment of one or the product of its earlier exchanges, and the other a co-reactant, etchant, by-product or radical that it may meet. Such reactions run where doses overlap, and are only analogues of those on a surface. The reaction was listed by rule, so the same pair may react faster in another way, and its molecules may never have been made. Each is taken as a monomer, though some, such as BH3 and many of Al's, dimerise. Formulas show which atoms are joined, and no multiple bonds.", "method": {"program": "PySCF 2.15.1, in Gaussian basis sets with density fitting. Elements beyond Kr have scalar-relativistic core potentials, and lighter ones no relativity.", "search": "The learned potential OrbMol-v2 searched each molecule's shapes, conformers and spins. It sought the path from random guesses with the bonds half made, and by drawing the free molecules together, and followed each saddle down on both sides. Isomers of one complex are taken to interconvert freely.", "structures": "The lowest few forms of each molecule and the lowest path's saddles were relaxed in ωB97X-D3(BJ), in def2-TZVP with def2-SVP on C and H. So were that path's intermediates, and the reactants' complex and the deepest one where the potential binds them by over 34 kJ/mol, in one whole spin. That functional also gave the harmonic vibrations (by finite differences), the dipoles, the Mayer bond orders and the Hirshfeld charges, whose free atoms are spherical, spin-restricted Hartree–Fock ones.", "energies": "Single points on those structures in def2-TZVPD, with no counterpoise correction. ωB97M-V is the main method, and each molecule has the spin that is lowest in it. Open shells are unrestricted, and so is a singlet saddle, pair's complex or molecule with a partly filled d shell, where ωB97X-D3(BJ) finds that lower. Those states were tested for stability only in that functional, from which the others start. The d⁰ molecules of Cr, Ru and Os were tested too, unless a doubt says otherwise, but are taken as open shells only where all four functionals prefer that by 8 kJ/mol or more, since exact exchange favours it. Other singlet molecules are restricted and untested. r²SCAN has no exact exchange, and usually puts barriers too low. Spin–orbit coupling is left out, but for the levels of free O, OH and halogen atoms, which are from separate first-order PBE0 runs in our DFT code.", "CCSD(T)": "On restricted Hartree–Fock orbitals with a frozen core, in def2-TZVPP, plus MP2's change on going to def2-QZVPP. It isn't extrapolated to a complete basis. Transition metals' outer s and p shells, and the d shells of Ga to Br and In to I, are correlated in these valence bases with no counterpoise correction, which overbinds their saddles and complexes (by up to 26 kJ/mol, or 39%, in a few tests in MP2).", "thermal_terms": "Ideal gases at 1 bar, of rigid rotors with unscaled harmonic vibrations, each in one conformer. The entropy of modes under about 100 cm⁻¹ is damped by Grimme's formula. All the methods share these terms.", "rates": "Transition-state theory from the free reactants over each saddle, with Eckart's tunnelling. That is in series with their meeting, as hard spheres 5 Å across, and with the products' parting, by detailed balance with such a meeting (or for a single product, with its falling apart at kT/h). They're forward rates, in the limit of high pressure, with any complex in a steady state. An error of 10 kJ/mol changes one eightfold at 300 °C. The shared entropies' error can be tenfold too, and isn't in the spread."}, "known_errors": ["Against measurements on small molecules, ωB97M-V missed three of our five marks. Its reaction enthalpies are off by 7 kJ/mol on average (8%) in 27 cases with no transition metal, which passed, and by 20 (24%) in 14 with one, which missed. Its 16 rates of abstraction are off threefold on average, which passed. Its 12 other rates are off twentyfold, and their changes between like cases by 106%, which missed. The worst are its only two of transition metals: Ti(NMe2)4 with NH3 is ten million times too slow, for no known reason, and Fe(CO)4 with H2, which changes spin, 20,000 times too fast. Its 20 activation energies are off by 7 kJ/mol (42%), which missed. In that order CCSD(T), which lacks that Ti case, is off by 6%, 16%, elevenfold, eightfold and 21%. Four more cases have no calculated rate. Nearly all the rates are of silanes and germanes, and none is of Mo, W, Ru, Rh or Ir, nor of an exchange between centres, a silylation, an addition to an oxo or a transfer of O.", "In 47 random cases with a rate, most of them small, a separate search from other random starts gave one over ten times higher in 1 (2%), by 300,000 times, and over ten times lower in 2.", "DFT refines only the potential's lowest saddle for a stage, unless that fails. "], "molecules": {"AlH(CH3)2": {"spin": "singlet", "reacting_bonds": ["Al–C 1.95 Å, order 1.06"], "charges_e": ["Al +0.55"], "dipole_D": 0.75, "symmetry_number": 2}, "SiCl(CH3)3": {"spin": "singlet", "reacting_bonds": ["Si–Cl 2.08 Å, order 1.09"], "charges_e": ["Si +0.39"], "dipole_D": 2.32, "symmetry_number": 3}, "AlH(CH3)Cl": {"spin": "singlet", "reacting_bonds": ["Al–Cl 2.10 Å, order 1.16"], "charges_e": ["Al +0.55"], "dipole_D": 1.95, "symmetry_number": 1}, "Si(CH3)4": {"spin": "singlet", "reacting_bonds": ["Si–C 1.88 Å, order 1.12"], "charges_e": ["Si +0.39"], "dipole_D": 0.0, "symmetry_number": 12}}, "reaction_enthalpy_at_298_K_kJ_mol": {"ωB97M-V": -55.0, "PW6B95-D3(BJ)": -55.1, "PBE0-D3(BJ)": -55.0, "r²SCAN-D4": -56.4, "CCSD(T)": -58.5, "range": "3.5 kJ/mol, 6% of their mean size", "signs": "agree"}, "of_which_zero_point_kJ_mol": 3.8, "reaction_entropy_at_298_K_J_mol_K": -17.0, "ωB97M-V_reaction_free_energy_at_1_bar_kJ_mol": {"100 °C": -49.0, "200 °C": -47.7, "300 °C": -46.4, "400 °C": -45.2}, "paths": [{"whole_spin": "singlet", "tries": 128, "path": "The lowest found. A lower one may exist.", "stages": [{"saddle_between": "the reactants' complex and the products' complex, by descents on the potential, whose saddle is like this one", "imaginary_mode_cm-1": "248i", "enthalpy_over_the_free_reactants_at_298_K_kJ_mol": {"ωB97M-V": 81.6, "PW6B95-D3(BJ)": 72.8, "PBE0-D3(BJ)": 76.7, "r²SCAN-D4": 77.1, "CCSD(T)": 92.6, "range": "19.8 kJ/mol, 25% of their mean size", "signs": "agree"}, "of_which_zero_point_kJ_mol": 9.4, "entropy_at_298_K_J_mol_K": -188.6, "parting": ["Al–C 2.03 Å, order 0.75", "Si–Cl 2.50 Å, order 0.48"], "forming": ["Al–Cl 2.26 Å, order 0.67", "Si–C 2.55 Å, order 0.34"], "other_bonds_between_the_two": ["Al–Si 2.85 Å, order 0.14"], "charge_on_the_first_reactants_atoms_e": -0.11, "structure_Å": "Al 0.00 0.00 0.00; C 1.40 -1.39 0.49; H 2.23 -0.82 0.92; H 1.61 -1.58 -0.58; H 1.45 -2.39 0.93; C 0.43 0.86 -1.70; H -0.37 1.56 -2.01; H 0.56 0.13 -2.51; H 1.36 1.45 -1.63; H -0.45 0.86 1.27; C -2.15 -1.24 2.78; H -3.03 -1.73 2.33; H -2.15 -1.43 3.87; H -2.25 -0.15 2.63; Si -0.55 -1.87 2.07; C -0.56 -3.73 1.91; H -0.43 -4.15 2.92; H 0.23 -4.13 1.27; H -1.53 -4.07 1.52; C 0.74 -1.31 3.30; H 1.72 -1.79 3.18; H 0.35 -1.56 4.31; H 0.88 -0.22 3.26; Cl -1.63 -1.56 -0.17"}], "lowest_complexes_found": [{"what": "the reactants' complex", "enthalpy_over_the_free_reactants_at_298_K_kJ_mol": {"ωB97M-V": -41.6, "PW6B95-D3(BJ)": -43.4, "PBE0-D3(BJ)": -43.3, "r²SCAN-D4": -41.8, "range": "1.8 kJ/mol, 4% of their mean size", "signs": "agree"}, "entropy_at_298_K_J_mol_K": -157.2, "parting": ["Al–C 1.96 Å, order 1.06", "Si–Cl 2.13 Å, order 0.89"], "forming": ["Al–Cl 2.53 Å, order 0.33", "Si–C 4.46 Å, order 0.00"], "charge_on_the_first_reactants_atoms_e": -0.25}]}], "rates": {"°C": [100, 200, 300, 400], "log10_rate_constant_cm3_per_molecule_and_s": {"ωB97M-V": [-27.7, -25.1, -23.4, -22.1], "PW6B95-D3(BJ)": [-26.4, -24.1, -22.6, -21.5], "PBE0-D3(BJ)": [-27.0, -24.6, -22.9, -21.8], "r²SCAN-D4": [-27.0, -24.6, -23.0, -21.8], "CCSD(T)": [-29.2, -26.3, -24.4, -23.0], "range": [2.8, 2.2, 1.8, 1.5]}, "ωB97M-V_log10_chance_per_collision": [-18.2, -15.7, -14.0, -12.8], "ωB97M-V_limited_at_300_°C_by": "a saddle", "ωB97M-V_tunnelling_factor_at_the_highest_saddle": [1.0, 1.0, 1.0, 1.0]}, "run_times": ["search over shapes, conformers and spins, with the learned potential OrbMol-v2, 4 runs (7 to 17 atoms): 15 to 30 s each on 4 vCPUs (AMD EPYC).", "ωB97X-D3(BJ) relaxations and vibrations, and single points in four functionals, in PySCF, 2 runs (7 to 10 atoms): 58 to 106 s each on 4 vCPUs (AMD EPYC).", "ωB97X-D3(BJ) relaxations and vibrations, and single points in four functionals, in PySCF, 2 runs (14 to 17 atoms): 279 to 282 s each on 8 vCPUs (AMD EPYC, Intel Xeon).", "search for a reaction's path, with the learned potential OrbMol-v2, 2 runs (24 atoms): 764 to 962 s each on 16 vCPUs (AMD EPYC).", "ωB97X-D3(BJ) saddle search and vibrations, and single points in four functionals, in PySCF (24 atoms): 1,625 s on 8 vCPUs (AMD EPYC).", "ωB97X-D3(BJ) relaxation of a complex, its vibrations, and single points in four functionals, in PySCF (24 atoms): 1,546 s on 8 vCPUs (AMD EPYC).", "CCSD(T) in a triple-zeta basis, and MP2 in that and a quadruple-zeta one, in PySCF (24 atoms): 5,100 s on 32 vCPUs (AMD EPYC).", "CCSD(T) in a triple-zeta basis, and MP2 in that and a quadruple-zeta one, in PySCF, 2 runs (7 to 10 atoms): 56 to 158 s each on 4 vCPUs (AMD EPYC).", "CCSD(T) in a triple-zeta basis, and MP2 in that and a quadruple-zeta one, in PySCF, 2 runs (14 to 17 atoms): 504 to 1,135 s each on 16 vCPUs (AMD EPYC)."]}